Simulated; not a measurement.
{"property": "ideal shear strength", "host": "InP", "host_structure": "zinc-blende", "load": "shear on (1 1 1) along [1 1 -2]", "guest": "Y on 1 of 8 In sites", "cell": "In7YP8", "series": ["The ideal strength of zinc-blende InP in shear on (1 1 1) along [1 1 -2], with a guest on 1 of 8 In sites", "The ideal strength of zinc-blende InP in shear on (1 1 1) along [1 1 -2], by its share of Y on In sites"], "definition": "The crystal's (1 1 1) planes, whose normal is z, are sheared evenly towards [1 1 -2], which is x, with its atoms and the other five stresses relaxed. The guests form an ordered, neutral superlattice, whether or not so much would dissolve. Its planes of guests can set the peak, so a random solution's strength may be quite different. The ideal strength is the first peak of the true stress against the engineering strain, along a path that keeps the cell's periodicity and the symmetry that the load leaves. It is an upper bound for a crystal with no defects, and real ones usually fail far below it. But where a guest's first peak comes at under 65% of the strain of the pure host's, its path is followed on, and a clearly higher peak is given in its place, unless the cell keeps a strain of over 5% along the load, or a change in energy of over 0.2 eV, once it's unloaded from there.", "method": "r²SCAN, PBEsol and RPBE each relaxed the crystal and followed its own path, in VASP 6.6.1 (a patched build), in a cell of 16 atoms with 216 k-points and Gaussian smearing of 0.1 eV. All values are from plane waves to 600 eV and the PAW datasets In_d_GW, Y_sv and P_h. Stresses were corrected for the basis's Pulay stress. An optimiser of ours relaxed whatever the load's symmetry leaves free, until what was left should change the stress by about 1% or 0.02 GPa, though a point, even the peak, can be some 6% high where the crystal is about to give way. The highest point was then nudged, within that symmetry, and relaxed again more tightly. A fall of under 2% or 0.1 GPa isn't counted as a peak. The peak is the highest calculated point, so its strain can be off by half a step, and its stress can be about 2% low. HSE06 is a single point at r²SCAN's peak, on 8 k-points. Its stress is the slope of its energy along that path, with r²SCAN's change to the finer mesh added, so it only estimates its own peak. The runs had no spin, and at the highest stress a start from parallel moments found no lower state. With no load, the cell was also relaxed from a shake, which found nothing over 0.015 eV lower. It was then relaxed with each unlike bond of the guest pulled open by 1 Å, which found nothing over 0.01 eV lower. The pure host's path, on its own usual k-mesh, was tested near its highest stress, and further back if it was unstable there. The test took the phonons by finite displacements (Phonopy), at the 16 wavevectors of a supercell of 32 atoms with 48 k-points, and long waves in every direction from the elastic constants under that stress. It misses instabilities at other wavevectors, and any that has healed by that strain. Wavevectors are in the conventional cell's reciprocal vectors. Gaps are those on the k-mesh. There is no spin–orbit coupling, zero-point motion or temperature.", "known_errors": "Values of this sort haven't been checked against measurements. In a sample of cases, a finer k-mesh with less smearing moved most peaks by under 1%, but several metals' by up to 7%. Where a curve pauses, the mesh can also decide whether that pause counts as the first peak, and so change the value severalfold. Single points in a second code, our DFT code, on the same structures gave most peak stresses within 2%, and all over 1 GPa within 6%. Where PBEsol's peak was estimated in the same way as HSE06's, as a test, it missed that functional's own by 1% at the median, but by over 10% in a few cases.", "doubts": ["Some of these results are doubtful; see the notes after them."], "peak_stress_GPa": {"r2SCAN": 3.28, "PBEsol": 2.06, "RPBE": 3.03, "HSE06": 3.84}, "agreement": "The methods span 1.78 GPa, or 58% of their mean size.", "strain_at_the_peak_percent": {"r2SCAN": 38.5, "PBEsol": 15.8, "RPBE": 38.5}, "how_the_path_ends": {"r2SCAN": "The stress has a first peak of 2.31 GPa at a strain of 16.6%, where the guest probably rearranges, and then climbs higher. The stress falls steeply or the crystal gives way between the peak and a strain of 39.4%. Unloaded from the later peak, the cell returns to its unstrained shape and energy.", "PBEsol": "The stress passes through a smooth peak. Followed on, it climbs to 2.68 GPa at a strain of 38.5%. But that is another structure's peak, since the cell, once unloaded from there, is left with a strain of 17.4% along the load and 5% less volume, and lies 0.53 eV above its start.", "RPBE": "The stress has a first peak of 2.49 GPa at a strain of 19.2%, where the guest probably rearranges, and then climbs higher. The stress falls steeply or the crystal gives way between the peak and a strain of 39.4%. Unloaded from the later peak, the cell returns to its unstrained shape and energy."}, "earlier_instability": "Whether a distortion that the path forbids sets in earlier wasn't tested. In r²SCAN, in the pure host, no tested phonon or long wave is clearly unstable at a strain of 31.5%, where the stress is 96% of its highest.", "pure_host_peak_stress_on_the_same_k_points_GPa": {"r2SCAN": 4.76, "PBEsol": 3.98, "RPBE": 4.41}, "change_from_the_pure_host_percent": {"r2SCAN": -30.9, "PBEsol": -48.1, "RPBE": -31.3}, "agreement_on_the_change": "The methods agree on the sign. They span 17.2 percentage points, or 47% of their mean size.", "unstrained_crystal": {"space_group": "F-43m (216)", "conventional_cell_to_which_the_indices_refer_as_a_mean_over_the_supercell": {"r2SCAN": {"a_ang": 5.962}, "PBEsol": {"a_ang": 5.931}, "RPBE": {"a_ang": 6.068}}, "volume_that_the_guest_adds_good_to_about_1_r2SCAN_ang3": 11.9, "structure_r2SCAN": {"cell_ang": [[-2.434, 4.216, 6.885], [-2.434, -4.216, 6.885], [4.868, 0.0, 6.885]], "atoms_ang": ["P 0.000 0.000 2.667", "In 2.428 0.000 3.447", "P 2.354 0.000 5.996", "In -1.214 -2.103 3.447", "P -1.177 -2.039 5.996", "In 1.214 -2.103 6.881", "P 1.218 -2.110 9.466", "In -1.214 2.103 3.447", "P -1.177 2.039 5.996", "In 1.214 2.103 6.881", "P 1.218 2.110 9.466", "In -2.428 0.000 6.881", "P -2.437 0.000 9.466", "In 0.000 0.000 10.327", "P 0.000 0.000 12.912", "Y 0.000 0.000 0.000"]}}, "path_r2SCAN": {"columns": ["strain_percent", "stress_GPa", "energy_meV_per_atom", "volume_change_percent", "strain_along_z_percent", "the_In–P_bond_that_stretches_most_ang", "gap_eV"], "rows": ["0.0 | 0.0 | 0.0 | 0.0 | 0.0 | 2.585 | 1.17", "1.4 | 0.29 | 0.3 | 0.0 | 0.0 | 2.588 | 1.13", "3.5 | 0.7 | 2.1 | 0.0 | 0.0 | 2.593 | 1.07", "7.0 | 1.31 | 8.0 | -0.2 | 0.1 | 2.6 | 0.97", "10.5 | 1.81 | 17.2 | -0.4 | 0.1 | 2.607 | 0.87", "14.0 | 2.18 | 28.9 | -0.8 | 0.1 | 2.617 | 0.79", "15.8 | 2.29 | 35.6 | -1.1 | 0.1 | 2.624 | 0.76", "16.6 | 2.31 | 38.8 | -1.3 | 0.1 | 2.628 | 0.75", "17.5 | 2.29 | 42.4 | -1.5 | 0.2 | 2.635 | 0.75", "21.0 | 0.94 | 50.0 | -4.8 | 0.0 | 2.739 | 0.5", "24.5 | 1.46 | 56.8 | -5.3 | -0.2 | 2.756 | 0.47", "28.0 | 2.0 | 66.7 | -5.7 | -0.5 | 2.774 | 0.42", "31.5 | 2.48 | 79.6 | -6.1 | -0.7 | 2.79 | 0.34", "35.0 | 2.91 | 95.2 | -6.7 | -1.1 | 2.804 | 0.2", "38.5 | 3.28 | 113.2 | -7.4 | -1.4 | 2.834 | 0.0"]}, "path_PBEsol_strain_percent_and_stress_GPa": "0.0 0.0; 1.4 0.26; 3.5 0.65; 7.0 1.2; 10.5 1.66; 12.2 1.84; 14.0 2.0; 15.8 2.06; 16.6 2.06; 17.5 0.03", "path_RPBE_strain_percent_and_stress_GPa": "0.0 0.0; 1.4 0.27; 3.5 0.66; 7.0 1.24; 10.5 1.73; 14.0 2.14; 17.5 2.43; 19.2 2.49; 21.0 2.45; 24.5 1.39; 28.0 1.87; 31.5 2.32; 35.0 2.73; 36.8 2.91; 38.5 3.03", "at_the_highest_stress_r2SCAN": {"space_group": "Cm (8)", "stresses_xx_yy_zz_yz_xz_xy_GPa_tension_positive": [-0.01, -0.02, -0.01, 0.0, 3.28, 0.0], "bonds_in_the_cell_with_their_lengths_unstrained_and_here_ang": ["2 In–P: 2.59 to 2.83", "2 In–P: 2.59 to 2.79", "1 In–P: 2.59 to 2.75", "1 In–P: 2.59 to 2.73", "2 Y–P: 2.67 to 2.80", "2 Y–P: 2.67 to 2.74", "4 In–P: 2.55 to 2.59", "6 more sets", "1 In–P: 2.55 to 2.50", "2 In–P: 2.59 to 2.53", "2 In–P: 2.55 to 2.49"], "new_neighbours_ang": ["2 Y–P: 2.91"], "structure": {"cell_ang": [[0.398, 4.28, 6.788], [0.398, -4.28, 6.788], [7.156, 0.0, 6.788]], "atoms_ang": ["P 1.289 0.000 2.624", "In 3.720 0.000 3.229", "P 4.503 0.000 5.611", "In 0.342 -2.157 3.628", "P 1.049 -2.303 6.116", "In 3.576 -2.166 6.644", "P 5.030 -2.074 9.026", "In 0.342 2.157 3.628", "P 1.049 2.303 6.116", "In 3.576 2.166 6.644", "P 5.030 2.074 9.026", "In 0.414 0.000 6.805", "P 1.538 0.000 9.289", "In 3.978 0.000 10.155", "P 5.041 0.000 12.523", "Y -0.717 0.000 0.759"]}}, "gaps_there_on_HSE06's_mesh_eV": {"HSE06": 0.28, "r2SCAN": 0.02}, "notes_on_the_results": {"doubts": ["In r²SCAN the structure changes abruptly, or the stress dips, just past 16.6% strain and 2.31 GPa, so its highest stress may be another form's.", "In RPBE the structure changes abruptly, or the stress dips, just past 19.2% strain and 2.49 GPa, so its highest stress may be another form's.", "In PBEsol the pure host peaks at a very different strain, so the change may compare unlike ways of failing.", "The functionals peak at very different strains, so they may not fail in the same way."]}, "run_times": ["r²SCAN relaxation of the crystal, in VASP, 2 runs (2 atoms): 41 to 186 s each on 16 vCPUs (AMD EPYC, Intel Xeon).", "r²SCAN relaxations of the crystal with its guest, in VASP (16 atoms): 1,407 s on 32 vCPUs (AMD EPYC).", "r²SCAN relaxation of the crystal, in VASP, 3 runs (16 atoms): 2,889 to 12,340 s each on 32 vCPUs (AMD EPYC, Intel Xeon).", "r²SCAN relaxations along the path, in VASP, 14 runs (16 atoms): 1,389 to 9,533 s each on 32 vCPUs (AMD EPYC, Intel Xeon).", "r²SCAN relaxations along the path, in VASP, 7 runs (2 atoms): 278 to 1,731 s each on 16 vCPUs (AMD EPYC, Intel Xeon).", "r²SCAN phonons and stiffness of the unstrained crystal, in VASP (32 atoms): 2,566 s on 32 vCPUs (AMD EPYC).", "r²SCAN phonons and stiffness of the strained crystal, in VASP (32 atoms): 9,819 s on 32 vCPUs (Intel Xeon).", "r²SCAN single point at the peak, and a trial of moments, in VASP (16 atoms): 1,665 s on 32 vCPUs (Intel Xeon).", "HSE06 single point at the peak, in VASP (16 atoms): 2,079 s on 32 vCPUs (Intel Xeon).", "r²SCAN single point at the peak, in VASP (16 atoms): 127 s on 32 vCPUs (Intel Xeon).", "PBEsol relaxation of the crystal, in VASP, 2 runs (16 atoms): 261 to 1,277 s each on 32 vCPUs (Intel Xeon).", "PBEsol relaxations along the path, in VASP, 13 runs (16 atoms): 736 to 6,201 s each on 32 vCPUs (AMD EPYC, Intel Xeon).", "PBEsol relaxation of the crystal, in VASP (2 atoms): 33 s on 16 vCPUs (AMD EPYC).", "PBEsol relaxations along the path, in VASP (2 atoms): 707 s on 16 vCPUs (AMD EPYC).", "RPBE relaxation of the crystal, in VASP, 2 runs (16 atoms): 215 to 5,577 s each on 32 vCPUs (AMD EPYC, Intel Xeon).", "RPBE relaxations along the path, in VASP, 12 runs (16 atoms): 749 to 4,207 s each on 32 vCPUs (AMD EPYC, Intel Xeon).", "RPBE relaxation of the crystal, in VASP (2 atoms): 25 s on 16 vCPUs (Intel Xeon).", "RPBE relaxations along the path, in VASP (2 atoms): 771 s on 16 vCPUs (AMD EPYC)."]}